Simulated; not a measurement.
{"property": "how strain changes a point defect's energies", "host": "β-Ga2O3", "formula": "Ga2O3", "defect": "Ca on a site of Ga paired with N on a site of O", "symbol": "Ca_Ga–N_O", "method": "Plane-wave PAW DFT, in a supercell of 170 sites with one k-point away from Γ, Gaussian smearing of 0.01 eV and no symmetry, at 0 K and without vibrations, dispersion or spin–orbit coupling. Each charge starts from its own lowest site, structure and spin, which a search of many sites, rebonded shapes and random moves had found in r²SCAN and HSE06, without strain and with an older build. HSE06 relaxed the atoms to 0.005 eV/Å without strain, and to 0.01 at each strain of the series. DD-r²SCAN and r²SCAN each moved the atoms again, without strain. Each method has its own lattice and elastic constants, and its cutoff's middle is 510 eV in HSE06, 570 eV in DD-r²SCAN and 570 eV in r²SCAN. DD-r²SCAN is a dielectric-dependent global hybrid on r²SCAN, whose 26.5% of exact exchange is the inverse of r²SCAN's optical permittivity. G₀W₀ gives only the slope of the host's gap, on r²SCAN's orbitals and lattice and among 4×2×2 k-points, and warned that its gap or screening isn't converged. Each relaxed cell was searched for lower electronic states, with an open shell's net spin held. A strained one starts from the unstrained structure and magnetic order, so another form may come lower under strain. Dipoles come from the stress less the perfect supercell's, averaged over the defect's own symmetry. Charged formation energies have Kumagai and Oba's correction, with r²SCAN's static permittivity and its slope in the strain. Their dipoles take the band edge's own slope, in place of the program's estimated offset.", "known_error": "Against measurements, and as a share of their mean size, HSE06 missed the volumes of 12 dopants in Si, Ge, GaAs and diamond by 20% on average, the pressure shifts of 16 levels in Si, Ge, GaAs and InP by 19%, and the traceless dipoles of 6 defects in Si and diamond by 26%, with every clear sign right. Most of those levels' shifts are largely the band's own. No other host was checked, and so no oxide or nitride.", "definitions": "Strain and stress are positive in tension. The conventional cell's a lies along x and its b in the plane of x and y, and tensors are listed as xx, yy, zz, yz, xz and xy. The elastic dipole is minus the formation energy's slope in the strain, with the atoms' chemical potentials fixed. The relaxation volume is that energy's slope in the pressure, where 1 Å³ is 6.24 meV/GPa. It's the crystal's change of volume at a fixed number of sites. An atom's listed neighbours are only its nearest, and may leave out bonds that are over about a tenth longer. A charged defect's values depend on where its electrons go, and have the Fermi level tied to the valence band's top unless they name the conduction band. Where a strain splits either edge, dipoles and slopes take its mean, while the series takes the highest valence state and the lowest conduction one. Under biaxial strain the crystal is a film on the named plane with a free face, and under uniaxial stress a bar along the named direction with free sides, both by linear elasticity. The values hold only for the printed form and its copies under the host's symmetry. Any form on an unlike site or along an unlike bond wasn't strained, though it can lie close in energy and have slopes of the other sign.", "notes": ["By the search it can also take the charge -2, -1 and +1, at which it wasn't strained.", "All the methods share a supercell and k-point that needn't have the host's symmetry. Where an unpaired electron has nearly equal orbitals to choose from, that can pick one or turn the dipole."], "host_crystal": {"space_group": "C2/m", "a_b_c_Å": {"HSE06": [12.279, 3.042, 5.808], "DD-r²SCAN": [12.163, 3.017, 5.77], "r²SCAN": [12.256, 3.04, 5.809]}, "β_in_HSE06_degrees": 103.8, "volume_per_atom_Å3": {"HSE06": 10.53, "DD-r²SCAN": 10.28, "r²SCAN": 10.51}, "bulk_modulus_GPa": {"HSE06": 181, "DD-r²SCAN": 197, "r²SCAN": 181}, "elastic_constants_in_HSE06_GPa": {"C11": 246, "C12": 127, "C13": 135, "C15": -19, "C22": 357, "C23": 81, "C25": 14, "C33": 358, "C35": 8, "C44": 52, "C46": 18, "C55": 76, "C66": 99}, "band_gap_eV": {"HSE06": 4.19, "DD-r²SCAN": 5.74, "r²SCAN": 3.02}, "gap_under_pressure_meV_per_GPa": {"HSE06": 46.3, "DD-r²SCAN": 44.7, "r²SCAN": 45.0, "G₀W₀": 53.8}, "dipole_to_add_per_unit_charge_for_the_conduction_band_in_HSE06_eV": [8.4, 7.8, 9.0, 0.0, -0.6, 0.0]}, "states": [{"charge": 3, "net_spin_μB": 1, "structure_in_HSE06": {"point_group_within_0.04_Å": "1", "in_words": "One Ca has 5 O at 2.14 to 2.33 Å and 1 Ga at 3.07 Å, and lies 0.16 Å from a site of Ga, which in the perfect crystal has 6 neighbours at a mean 2.00 Å. One N lies between the sites, with 2 O at 1.32 to 1.35 Å. A site of O, which in the perfect crystal has 3 neighbours at a mean 1.91 Å, is empty, with 1 Ca at 1.86 Å and 2 Ga at 2.27 to 2.34 Å from its middle. The host's other largest moves are O by 0.82 Å, O by 0.53 Å, Ga by 0.49 Å and Ga by 0.44 Å. The largest moments, in μB, are 0.56 on N, 0.17 on O and 0.14 on O.", "nearest_atoms_Å": ["Ca -0.50 1.41 0.92", "N 0.61 -1.28 -0.83", "O 1.92 -1.41 -1.02", "O 0.09 -2.44 -0.38", "O -2.62 1.38 0.71", "O 0.03 3.18 -0.20", "O 1.55 1.32 1.82", "Ga -0.68 -0.16 -2.29", "O -0.63 3.05 2.52", "O -0.67 -0.23 2.56", "Ga -0.68 -1.76 1.51", "Ga -0.48 4.47 1.09"]}, "Bader_charges_and_volumes_in_HSE06": "Ca +1.59 e and 11.6 Å³; N +0.15 e and 9.7 Å³; the perfect host's Ga +2.01 e and 7.7 Å³; the perfect host's O -1.34 e and 12.4 Å³", "elastic_dipole_eV": {"HSE06": [16.7, 25.8, 30.1, -3.8, 1.0, 0.7], "DD-r²SCAN": [17.4, 26.8, 29.8, -4.1, 1.4, 0.5], "r²SCAN": [15.5, 24.0, 27.7, -3.9, 0.6, 0.5]}, "relaxation_volume_Å3": {"HSE06": 20.4, "DD-r²SCAN": 19.1, "r²SCAN": 18.8}, "relaxation_volume_with_the_Fermi_level_at_the_conduction_band_Å3": {"HSE06": 42.6, "DD-r²SCAN": 40.6, "r²SCAN": 40.5}, "slopes_of_the_formation_energy": {"meV_per_%_of_biaxial_strain": {"(0 0 1)": {"HSE06": -243, "DD-r²SCAN": -257, "r²SCAN": -222}}, "meV_per_%_of_strain_under_uniaxial_stress": {"[1 0 0]": {"HSE06": 2, "DD-r²SCAN": -5, "r²SCAN": 4}}}}], "agreement_of_the_methods": "Each of the defect's volumes and slopes has 3 methods. Of the 3 that aren't close to zero, they agree on every sign, and their range is a median 8% of the largest size.", "series_in_HSE06": {"hydrostatic_pressure": {"volume_change_%": [-1.5, 0.0, 1.5], "pressure_GPa": [2.8, 0.0, -2.63], "band_gap_eV": [4.316, 4.19, 4.065], "charge_+3": {"change_in_formation_energy_meV": [341, 0, -354], "the_same_at_the_conduction_band_meV": [718, 0, -729], "mean_distance_from_Ca_to_its_5_nearest_O_Å": [2.229, 2.234, 2.24], "mean_distance_from_N_to_its_2_nearest_O_Å": [1.336, 1.336, 1.336]}}, "biaxial_strain_on_(0 0 1)": {"strain_%": [-2.0, -1.0, 0.0, 1.0, 2.0], "stress_GPa": [-7.17, -3.62, 0.0, 3.62, 7.17], "volume_change_per_unit_strain": 1.39, "band_gap_eV": [4.386, 4.293, 4.19, 4.038, 3.861], "rise_of_the_valence_top_beyond_its_mean_slope_meV": [-2, -1, 0, 41, 98], "charge_+3": {"change_in_formation_energy_meV": [458, 235, 0, -129, -227], "the_same_at_the_conduction_band_meV": [1045, 544, 0, -586, -1214], "mean_distance_from_Ca_to_its_5_nearest_O_Å": [2.217, 2.225, 2.234, 2.242, 2.253], "mean_distance_from_N_to_its_2_nearest_O_Å": [1.334, 1.335, 1.336, 1.337, 1.338]}}, "uniaxial_stress_along_[1 0 0]": {"strain_%": [-1.0, 0.0, 1.0], "stress_GPa": [-1.6, 0.0, 1.59], "volume_change_per_unit_strain": 0.39, "band_gap_eV": [4.221, 4.19, 4.157], "charge_+3": {"change_in_formation_energy_meV": [-4, 0, 6], "the_same_at_the_conduction_band_meV": [89, 0, -94], "mean_distance_from_Ca_to_its_5_nearest_O_Å": [2.23, 2.234, 2.238], "mean_distance_from_N_to_its_2_nearest_O_Å": [1.335, 1.336, 1.338]}}}, "run_times": ["HSE06 relaxation and search for lower states of the perfect supercell, in the DFT code (170 atoms): 29 s on one H200.", "HSE06 relaxation and search for lower states, in the DFT code (170 atoms): 34 s on one H100.", "HSE06 relaxations and searches for lower states under strain of the perfect supercell, in the DFT code, 2 runs (170 atoms): 53 to 57 s each on one H200.", "HSE06 relaxations and searches for lower states under strain of the perfect supercell, in the DFT code (170 atoms): 91 s on one H100.", "HSE06 relaxations and searches for lower states under strain, in the DFT code (170 atoms): 211 s on one H100.", "DD-r²SCAN relaxation and search for lower states of the perfect supercell, in the DFT code (170 atoms): 42 s on one H200.", "DD-r²SCAN relaxation and search for lower states, in the DFT code (170 atoms): 62 s on one H100.", "r²SCAN relaxation and search for lower states of the perfect supercell, in the DFT code (170 atoms): 139 s on 8 vCPUs (AMD EPYC).", "r²SCAN relaxation and search for lower states, in the DFT code (170 atoms): 372 s on 8 vCPUs (AMD EPYC 9755)."]}